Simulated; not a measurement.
{"material": "P4₂/mnm GeO₂(110) on P-4m2 InGaAs₂(100) [zincblende (110)]", "family": "junctions of semiconductors and insulators", "design": {"substrate": "InGaAs2", "film": "GeO2", "fit": 1}, "method": "One abrupt interface between two stoichiometric slabs in vacuum, at 0 K, with the film strained to the substrate. Indices are on the axes of each space group's standard setting. Each crystal was relaxed beforehand in r²SCAN+rVV10 in VASP. The learned potential PET-MAD ranked its faces and endings, and with D3 chose the arrangement, and but for magnetic metals and some other magnets set the film's thinning and inner displacements and each slab's far face, which DFT holds as they are. r²SCAN+rVV10 in our DFT code (PAW, 480 eV, dipole correction) relaxed up to 6 Å on each side of the interface, and the same atoms of each slab alone, for up to three pairs of endings. The values are those of the pair with the highest work of separation less the cost of its two cuts, which is the potential's less what the bare slabs gain in DFT. Band edges are those of the unstrained bulk crystals in HSE06, plus any spin–orbit shift from r²SCAN in VASP, lined up by the atoms' potentials in each slab's middle, and followed to the interface along any field there.", "check_against_measurements": {"summary": "The valence offsets were compared with published measurements on 103 pairs, whatever face was measured, and the conduction offsets on 40, many of them derived from measured gaps. They were 0.91 and 0.93 eV off (root mean square). Half of the valence offsets were within 0.38 eV, but 19 missed by over 1 eV, and the worst by 3.9 eV. Sorted afterwards, those with a face that is said to be made neutral by a partly filled plane, or with a warning of a field, did no better than predicting no change, and those with a gap of over 6 eV were about 1.2 eV off. The work and the dipole are unchecked. About a fifth of the library was added after this comparison: most of its magnets, ordered alloys and semimetals, every crystal of over 24 atoms, and those with Pr, Nd or a noble gas.", "properties": {"valence offset": {"bar": "missed, with a mean error in a change of 0.92 eV, against a bar of 0.35 and 1.76 for predicting no change", "least_change_taken_as_resolved": "0.95 eV"}, "conduction offset": {"bar": "missed, with a mean error in a change of 0.70 eV, against a bar of 0.35 and 1.42 for predicting no change", "least_change_taken_as_resolved": "0.95 eV"}}}, "warnings": ["Under this face, InGaAs₂'s ordered cell has planes with unlike shares of In and Ga, where a random alloy's are alike. So its bare levels and the values belong to this ordering and ending, and needn't be the alloy's.", "InGaAs₂ is a small ordered cell, which stands for a crystal whose mixed atoms are usually disordered. Its gap and band edges may differ from a random one's by a few tenths of an eV.", "Nothing tests how far the two crystals would react in time, or whether this interface could be grown. Other faces, endings or oxygen contents can give very different values."], "substrate": {"formula": "InGaAs2", "space_group": "P-4m2", "lattice_lengths_A": [4.129, 4.129, 5.929], "face": "(100)", "cells_in_the_ending": 1, "outer_planes_before_relaxing": "InAs, GaAs at 2.1 Å", "on_the_relaxed_bare_face": "each element's outermost atom lies at a depth of 0.0 Å for As, 0.6 Å for In and 2.2 Å for Ga", "hse06_gap_eV": 0.56, "r2scan_rvv10_gap_without_spin_orbit_coupling_eV": 0.33, "spin_orbit_coupling_included": true, "bare_ionisation_energy_eV": 4.96, "bare_electron_affinity_eV": 4.4}, "film": {"formula": "GeO2", "space_group": "P4_2/mnm", "lattice_lengths_A": [4.4, 4.4, 2.875], "face": "(110)", "cells_in_the_ending": 1, "outer_planes_before_relaxing": "O, Ge₂O₂ at 1.2 Å, O at 2.4 Å", "on_the_relaxed_bare_face": "each element's outermost atom lies at a depth of 0.0 Å for O and 1.1 Å for Ge", "note": "The lattice lengths are the unstrained crystal's, and the bare levels the strained film's.", "hse06_gap_eV": 3.75, "r2scan_rvv10_gap_without_spin_orbit_coupling_eV": 2.51, "spin_orbit_coupling_included": true, "bare_ionisation_energy_eV": 9.7, "bare_electron_affinity_eV": 5.95}, "fit": "3 cells of GeO₂(110) on 2 of InGaAs₂(100), with [1-10] along [001], in 49.0 Å² and 156 atoms; the film is strained by −4.3% and −4.7% in the plane and +1.6% along its normal", "values": {"valence_offset_eV": -2.98, "conduction_offset_eV": 0.21, "work_of_separation_J_per_m2": 1.31, "shortest_distance_across_A": 2.16, "interface_dipole_eV": 1.77, "alignment": "straddling (type I), with the lower conduction edge in InGaAs₂ and the higher valence edge in InGaAs₂"}, "standard_errors": {}, "definitions": {"valence_offset_eV": "The film's valence edge less the substrate's.", "conduction_offset_eV": "The film's conduction edge less the substrate's.", "work_of_separation_J_per_m2": "The energy to part the interface into two relaxed slabs, with the film still strained.", "shortest_distance_across_A": "The shortest distance between an atom of the substrate and one of the film.", "interface_dipole_eV": "How far joining raises the film's levels against the substrate's, from where a common vacuum level puts them."}, "search": ["the learned potential PET-MAD, with D3's dispersion, relaxed 32 placings of 2 pairs of endings, and has a work of separation of 1.17 J/m² for this one", "InGaAs₂ ends, before relaxing and in one cell of its face, in InAs, GaAs at 2.1 Å", "GeO₂ ends, before relaxing and in one cell of its face, in O, Ge₂O₂ at 1.2 Å, O at 2.4 Å", "InGaAs₂'s indices are on its ordered cell's axes, and its (100) is the (110) face of its parent zincblende"], "other_endings": ["in the same DFT with InGaAs₂ ending in GaAs, InAs at 2.1 Å, which ranks 0.05 J/m² behind: valence offset −3.14 eV, conduction offset +0.05 eV, dipole +1.38 eV and work of separation 1.26 J/m², with a bare ionisation energy of 5.18 eV for InGaAs₂ and O–Ga nearest across (its joined cell's furthest atom, of Ge, moved 0.82 Å)"], "bonding": "shortest distance across 2.16 Å (O–In, the film's atom first); contacts within 1.17 times their covalent radii and 0.7 Å of both atoms' shortest: O–In 4.1 per nm² at 2.16 Å, Ge–As 2.0 per nm² at 2.42 Å", "structure": {"cell_A": [[0.0, 5.929, 0.0], [-8.257, 0.0, 0.0], [0.0, 0.0, 57.6]], "symbols": "Ga As In As Ga As In As Ga As In As Ga As In As Ga As In As Ga As In As Ga As In As Ga As In As Ga As In As Ga As In As Ga As In As Ga As In As O Ge Ge O O O O Ge Ge O O O O Ge Ge O O O O Ge Ge O O O O Ge Ge O O O O Ge Ge O O O O Ge Ge O O O O Ge Ge O O O O Ge Ge O O O O Ge Ge O O O O Ge Ge O O O O Ge Ge O O O O Ge Ge O O O O Ge Ge O O O O Ge Ge O O O O Ge Ge O O O O Ge Ge O O O O Ge Ge O O O", "substrate_atoms": 48, "positions_from_the_learned_potential_A": [[-2.07, 2.57, 7.94], [-4.13, 1.47, 7.17], [-4.13, 0.03, 9.41], [-2.07, 4.35, 9.6], [-2.06, 2.94, 11.64], [-4.13, 1.56, 11.58], [-4.13, 0.0, 13.68], [-2.06, 4.33, 13.68], [-2.06, 2.96, 15.74], [-4.13, 1.6, 15.74], [-4.13, 0.0, 17.81], [-2.06, 4.33, 17.81], [-2.06, 2.96, 19.87], [-4.13, 1.6, 19.87], [-4.13, 0.0, 21.94], [-2.06, 4.33, 21.94], [-2.06, 2.96, 24.0], [-4.13, 1.6, 24.0], [-4.09, 0.01, 26.08], [-2.07, 4.29, 26.1], [-2.07, 2.9, 28.22], [-4.17, 1.64, 28.12], [-4.4, 5.89, 30.09], [-2.07, 4.56, 30.07], [-6.2, 2.57, 7.94], [-0.0, 1.47, 7.17], [-8.26, 0.03, 9.41], [-6.19, 4.35, 9.6], [-6.19, 2.94, 11.64], [-8.26, 1.56, 11.58], [0.0, 0.0, 13.68], [-6.19, 4.33, 13.68], [-6.19, 2.96, 15.74], [0.0, 1.6, 15.74], [0.0, 0.0, 17.81], [-6.19, 4.33, 17.81], [-6.19, 2.96, 19.87], [0.0, 1.6, 19.87], [0.0, 0.0, 21.94], [-6.19, 4.33, 21.94], [-6.19, 2.96, 24.0], [0.0, 1.6, 24.0], [-0.04, 0.01, 26.08], [-6.2, 4.38, 25.98], [-6.2, 3.07, 28.04], [-8.23, 1.64, 28.12], [-8.01, 5.89, 30.1], [-6.2, 4.05, 30.22], [-4.83, 3.97, 50.43], [-4.83, 0.99, 48.92], [-6.21, 3.95, 49.32], [-6.21, 5.81, 49.25], [-6.21, 2.1, 49.29], [-4.83, 3.94, 47.92], [-4.83, 1.0, 47.14], [-4.83, 3.96, 46.04], [-6.21, 1.0, 45.88], [-6.21, 2.79, 45.95], [-6.21, 5.13, 45.96], [-4.83, 0.99, 44.7], [-4.83, 3.96, 44.02], [-4.83, 1.0, 42.78], [-6.21, 3.96, 42.78], [-6.21, 5.76, 42.78], [-6.21, 2.16, 42.78], [-4.83, 3.96, 41.54], [-4.83, 1.0, 40.86], [-4.83, 3.96, 39.62], [-6.21, 1.0, 39.62], [-6.21, 2.8, 39.62], [-6.21, 5.12, 39.62], [-4.83, 0.99, 38.38], [-4.83, 3.96, 37.7], [-4.83, 0.99, 36.46], [-6.21, 3.96, 36.55], [-6.21, 5.76, 36.39], [-6.21, 2.16, 36.4], [-4.84, 3.96, 35.25], [-4.81, 1.0, 34.43], [-4.79, 3.95, 33.51], [-6.21, 0.99, 33.15], [-6.21, 2.83, 33.19], [-6.21, 5.07, 33.17], [-4.83, 0.99, 31.92], [-7.59, 3.97, 50.43], [-7.58, 0.99, 48.92], [-0.7, 3.95, 49.32], [-0.7, 5.81, 49.25], [-0.7, 2.1, 49.29], [-7.58, 3.94, 47.92], [-7.58, 1.0, 47.14], [-7.58, 3.96, 46.04], [-0.7, 1.0, 45.88], [-0.7, 2.79, 45.95], [-0.7, 5.13, 45.96], [-7.58, 0.99, 44.7], [-7.58, 3.96, 44.02], [-7.58, 1.0, 42.78], [-0.7, 3.96, 42.78], [-0.7, 5.76, 42.78], [-0.7, 2.16, 42.78], [-7.58, 3.96, 41.54], [-7.58, 1.0, 40.86], [-7.58, 3.96, 39.62], [-0.7, 1.0, 39.62], [-0.7, 2.8, 39.62], [-0.7, 5.12, 39.62], [-7.58, 0.99, 38.38], [-7.58, 3.96, 37.7], [-7.59, 0.99, 36.46], [-0.76, 3.96, 36.45], [-0.69, 5.77, 36.43], [-0.69, 2.15, 36.43], [-7.58, 3.96, 35.26], [-7.6, 1.0, 34.43], [-7.63, 3.95, 33.51], [-0.73, 1.0, 33.17], [-0.69, 2.84, 33.01], [-0.7, 5.08, 33.05], [-7.58, 0.99, 31.92], [-2.08, 3.97, 50.43], [-2.08, 0.99, 48.92], [-3.46, 3.95, 49.32], [-3.45, 5.81, 49.25], [-3.46, 2.1, 49.29], [-2.08, 3.94, 47.92], [-2.08, 1.0, 47.14], [-2.08, 3.96, 46.04], [-3.46, 1.0, 45.88], [-3.46, 2.79, 45.95], [-3.46, 5.13, 45.96], [-2.08, 0.99, 44.7], [-2.08, 3.96, 44.02], [-2.08, 1.0, 42.78], [-3.46, 3.96, 42.78], [-3.46, 5.76, 42.78], [-3.46, 2.16, 42.78], [-2.08, 3.96, 41.54], [-2.08, 1.0, 40.86], [-2.08, 3.96, 39.62], [-3.46, 1.0, 39.62], [-3.46, 2.8, 39.62], [-3.46, 5.12, 39.62], [-2.08, 0.99, 38.38], [-2.08, 3.96, 37.7], [-2.08, 1.0, 36.4], [-3.4, 3.96, 36.45], [-3.47, 5.77, 36.43], [-3.47, 2.15, 36.43], [-2.08, 3.96, 35.23], [-2.08, 1.01, 34.47], [-2.08, 3.95, 32.42], [-3.43, 1.0, 33.17], [-3.46, 2.84, 33.01], [-3.46, 5.08, 33.05], [-2.08, 1.0, 31.95]], "relaxed_positions_A": [[-2.07, 2.57, 7.94], [-4.13, 1.47, 7.17], [-4.13, 0.03, 9.41], [-2.07, 4.35, 9.6], [-2.06, 2.94, 11.64], [-4.13, 1.56, 11.58], [-4.13, 0.0, 13.68], [-2.06, 4.33, 13.68], [-2.06, 2.96, 15.74], [-4.13, 1.6, 15.74], [-4.13, 0.0, 17.81], [-2.06, 4.33, 17.81], [-2.06, 2.96, 19.87], [-4.13, 1.6, 19.87], [-4.13, 0.0, 21.94], [-2.06, 4.33, 21.94], [-2.06, 2.96, 24.0], [-4.13, 1.6, 24.0], [-4.1, 0.0, 26.07], [-2.07, 4.29, 26.11], [-2.07, 2.89, 28.2], [-4.17, 1.63, 28.13], [-4.39, 5.88, 30.08], [-2.07, 4.54, 30.07], [-6.2, 2.57, 7.94], [-0.0, 1.47, 7.17], [-8.26, 0.03, 9.41], [-6.19, 4.35, 9.6], [-6.19, 2.94, 11.64], [-8.26, 1.56, 11.58], [0.0, 0.0, 13.68], [-6.19, 4.33, 13.68], [-6.19, 2.96, 15.74], [0.0, 1.6, 15.74], [0.0, 0.0, 17.81], [-6.19, 4.33, 17.81], [-6.19, 2.96, 19.87], [0.0, 1.6, 19.87], [0.0, 0.0, 21.94], [-6.19, 4.33, 21.94], [-6.19, 2.96, 24.0], [0.0, 1.6, 24.0], [-0.03, 0.0, 26.07], [-6.2, 4.38, 26.0], [-6.2, 3.06, 28.06], [-8.22, 1.63, 28.13], [-8.01, 5.87, 30.08], [-6.2, 4.05, 30.24], [-4.83, 3.97, 50.42], [-4.83, 1.0, 48.92], [-6.21, 3.96, 49.31], [-6.2, 5.81, 49.24], [-6.2, 2.11, 49.28], [-4.83, 3.95, 47.91], [-4.83, 1.01, 47.14], [-4.83, 3.97, 46.03], [-6.2, 1.0, 45.87], [-6.2, 2.8, 45.94], [-6.21, 5.14, 45.95], [-4.83, 1.0, 44.69], [-4.83, 3.97, 44.01], [-4.83, 1.0, 42.77], [-6.2, 3.97, 42.77], [-6.2, 5.77, 42.77], [-6.2, 2.16, 42.77], [-4.83, 3.97, 41.53], [-4.83, 1.0, 40.85], [-4.83, 3.97, 39.61], [-6.2, 1.0, 39.61], [-6.2, 2.8, 39.61], [-6.2, 5.13, 39.61], [-4.83, 1.0, 38.37], [-4.83, 3.97, 37.69], [-4.82, 1.0, 36.42], [-6.2, 3.96, 36.54], [-6.2, 5.76, 36.39], [-6.2, 2.16, 36.4], [-4.83, 3.96, 35.25], [-4.81, 1.0, 34.43], [-4.79, 3.96, 33.49], [-6.21, 1.0, 33.14], [-6.21, 2.83, 33.2], [-6.2, 5.08, 33.2], [-4.83, 0.99, 31.93], [-7.58, 3.97, 50.42], [-7.58, 1.0, 48.92], [-0.7, 3.96, 49.31], [-0.7, 5.81, 49.24], [-0.7, 2.11, 49.28], [-7.58, 3.95, 47.91], [-7.58, 1.01, 47.14], [-7.58, 3.97, 46.03], [-0.7, 1.0, 45.87], [-0.7, 2.8, 45.94], [-0.7, 5.14, 45.95], [-7.58, 1.0, 44.69], [-7.58, 3.97, 44.01], [-7.58, 1.0, 42.77], [-0.7, 3.97, 42.77], [-0.7, 5.77, 42.77], [-0.7, 2.16, 42.77], [-7.58, 3.97, 41.53], [-7.58, 1.0, 40.85], [-7.58, 3.97, 39.61], [-0.7, 1.0, 39.61], [-0.7, 2.8, 39.61], [-0.7, 5.13, 39.61], [-7.58, 1.0, 38.37], [-7.58, 3.97, 37.69], [-7.58, 1.0, 36.42], [-0.75, 3.96, 36.44], [-0.69, 5.77, 36.43], [-0.69, 2.16, 36.44], [-7.58, 3.96, 35.25], [-7.6, 1.01, 34.44], [-7.62, 3.96, 33.49], [-0.72, 1.01, 33.15], [-0.7, 2.85, 33.01], [-0.7, 5.09, 33.06], [-7.58, 1.0, 31.92], [-2.08, 3.97, 50.42], [-2.08, 1.0, 48.92], [-3.45, 3.96, 49.31], [-3.45, 5.81, 49.24], [-3.45, 2.11, 49.28], [-2.08, 3.95, 47.91], [-2.08, 1.01, 47.14], [-2.08, 3.97, 46.03], [-3.45, 1.0, 45.87], [-3.45, 2.8, 45.94], [-3.45, 5.14, 45.95], [-2.08, 1.0, 44.69], [-2.08, 3.97, 44.01], [-2.08, 1.0, 42.77], [-3.45, 3.97, 42.77], [-3.45, 5.77, 42.77], [-3.45, 2.16, 42.77], [-2.08, 3.97, 41.53], [-2.08, 1.0, 40.85], [-2.08, 3.97, 39.61], [-3.45, 1.0, 39.61], [-3.45, 2.8, 39.61], [-3.45, 5.13, 39.61], [-2.08, 1.0, 38.37], [-2.08, 3.97, 37.69], [-2.08, 1.0, 36.38], [-3.4, 3.96, 36.44], [-3.46, 5.77, 36.43], [-3.46, 2.16, 36.44], [-2.08, 3.96, 35.23], [-2.08, 1.02, 34.47], [-2.08, 3.96, 32.41], [-3.43, 1.01, 33.15], [-3.46, 2.85, 33.01], [-3.46, 5.09, 33.06], [-2.08, 1.02, 31.95]], "largest_force_eV_per_A": 0.117}, "notes_on_the_results": {"warnings": ["In the slab of GeO₂, the elements' potentials have shifted from the bulk's by amounts that differ by 0.29 eV, and their mean places its edges."]}, "run_times": ["structure search with the learned potential PET-MAD and D3 (156 atoms): 734 s on 16 vCPUs (AMD EPYC).", "r²SCAN+rVV10 potentials and edges of a bulk crystal in our DFT code, 2 runs (4 to 6 atoms): 4 to 6 s each on 16 vCPUs (AMD EPYC).", "HSE06 band edges of a bulk crystal in our DFT code, 2 runs (4 to 6 atoms): 5 to 7 s each on 16 vCPUs (AMD EPYC).", "r²SCAN+rVV10 relaxation of a slab in our DFT code, 5 runs (48 to 156 atoms): 35 to 932 s each on 16 vCPUs (AMD EPYC).", "r²SCAN+rVV10 single point of a slab in our DFT code, 5 runs (48 to 156 atoms): 60 to 390 s each on 16 vCPUs (AMD EPYC, Intel Xeon)."]}